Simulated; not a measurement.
{"material": "P4₂/mnm PbO₂(110) on Fd-3m Lu₂Ti₂O₇(100)", "family": "junctions of semiconductors and insulators", "design": {"substrate": "Lu2Ti2O7", "film": "PbO2", "fit": 1}, "method": "Our DFT code. r²SCAN+rVV10 with PAW at 480 eV and a dipole correction, on two stoichiometric slabs that meet at one interface, in vacuum. A metal's slab is about 12 Å thick, and another's about 18 to 22 Å, or less in the densest crystals. The learned potential PET-MAD, with D3, thins the strained film, relaxes each slab's far face, and searches the placings of a few stored endings. It moves a magnetic metal, and some other magnets, only as a whole, and those thin as a usual metal does. For up to three pairs of endings, DFT then relaxes up to 6 Å on each side of the interface, with the rest of the film rigid, and the same atoms of each slab alone. The values are those of the pair with the highest work of separation less the cost of its two cuts, which is the potential's less what the bare slabs gain in DFT. Band edges are the unstrained bulk crystals' in HSE06, plus spin–orbit shifts from r²SCAN in VASP where an element is as heavy as Cu (in a magnet, only with Se, Br, Te or I). They are lined up by the atoms' potentials in each slab's middle, and followed to the interface along any field there. Where a metal's carriers enter r²SCAN's own bands, they are read just behind the relaxed atoms. The crystals were relaxed once beforehand in VASP's r²SCAN+rVV10, and PET-MAD ranked their faces.", "check_against_measurements": {"summary": "The valence offsets were compared with published measurements on 103 pairs, whatever face was measured, and the conduction offsets on 40, many of them derived from measured gaps. They were 0.91 and 0.93 eV off (root mean square). Half of the valence offsets were within 0.38 eV, but 19 missed by over 1 eV, and the worst by 3.9 eV. Sorted afterwards, those with a face that is said to be made neutral by a partly filled plane, or with a warning of a field, did no better than predicting no change, and those with a gap of over 6 eV were about 1.2 eV off. The work and the dipole are unchecked. About a fifth of the library was added after this comparison: most of its magnets, ordered alloys and semimetals, every crystal of over 24 atoms, and those with Pr, Nd or a noble gas.", "properties": {"valence offset": {"bar": "missed, with a mean error in a change of 0.92 eV, against a bar of 0.35 and 1.76 for predicting no change", "least_change_taken_as_resolved": "0.95 eV"}, "conduction offset": {"bar": "missed, with a mean error in a change of 0.70 eV, against a bar of 0.35 and 1.42 for predicting no change", "least_change_taken_as_resolved": "0.95 eV"}}}, "known_limit": "Where our DFT code holds a lanthanide's 4f shell in the core, it uses pslibrary's PAW files with an added f projector. That projector was set by agreement with VASP, so a repeat in VASP isn't wholly independent.", "no_result": "PbO₂ has no gap in HSE06 with spin–orbit coupling.", "run_times": ["r²SCAN+rVV10 potentials and edges of a bulk crystal in our DFT code (22 atoms): 30 s on 16 vCPUs (AMD EPYC).", "HSE06 band edges of a bulk crystal in our DFT code (22 atoms): 35 s on 60 vCPUs (AMD EPYC).", "r²SCAN+rVV10 potentials and edges of a bulk crystal in our DFT code (6 atoms): 19 s on 16 vCPUs (Intel Xeon).", "HSE06 band edges of a bulk crystal in our DFT code (6 atoms): 9 s on 16 vCPUs (AMD EPYC).", "structure search with the learned potential PET-MAD and D3 (172 atoms): 503 s on 16 vCPUs (AMD EPYC)."]}